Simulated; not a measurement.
{"formula": "Zr5AgBi3", "space_group": "P6_3/mcm", "property": "plasma frequency and Fermi velocity", "method": {"name": "r²SCAN", "program": "The DFT code and BoltzTraP2 26.3.1", "known_error": "In our tests on 28 metals, its plasma frequencies missed the measured ones by 13% in the median and were mostly too high, most of all in the magnets Fe and FeSn, at 1.7 and 2.6 times the measured."}, "notes": ["BoltzTraP2 interpolated the bands from 324 irreducible k-points. The sums over the Fermi surface are at 300 K, without spin–orbit coupling. The plasma frequency is Drude's, unscreened. All electrons are taken to have one mean free path λ, which isn't calculated. Correlations that make electrons heavier are left out."], "structure": {"cell": {"a": 8.87, "c": 5.96}, "sites": [["Zr", "4d", "1/3", "2/3", 0], ["Zr", "6g", 0.2755, 0, 0.25], ["Ag", "2b", 0, 0, 0], ["Bi", "6g", 0.6195, 0, 0.25]], "relaxed_in": "r²SCAN", "starting_structure": "a guess, made by putting other elements into another crystal's structure, and relaxing or resizing it with learned potentials"}, "values": {"plasma_frequency_eV": 2.68, "rms_fermi_velocity_1e5_m_per_s": 3.78, "resistivity_times_mean_free_path_1e-16_ohm_m2": 27.8, "lowest_plasma_frequency_eV": 2.06, "highest_plasma_frequency_eV": 3.61, "resistivity_times_mean_free_path_along_best_axis_1e-16_ohm_m2": 16.2, "resistivity_times_mean_free_path_along_worst_axis_1e-16_ohm_m2": 43.2}, "ground_state": {"method": "r²SCAN", "program": "dft", "energy_above_hull_meV_per_atom": 0, "magnetic_order": "none"}, "notes_on_the_results": {"notes": ["The plasma frequency is 2.06 eV in the ab plane and 3.61 along c, with a root mean square of 2.68. On their own k-mesh, these sums have 0.43 states per eV and atom at the Fermi level.", "The resistivity times λ is 43.2 × 10⁻¹⁶ Ω m² in the ab plane and 16.2 along c, with a harmonic mean of 27.8."]}, "run_times": {"this_property": ["r²SCAN single point with band energies, 7 runs (18 atoms, 175 k-points): from 10 s (bands at 30 k-points) to 52 s (bands at 320 k-points) on 16 vCPUs, summing to 3.8 min.", "BoltzTraP2, band interpolation and Boltzmann transport, 4 runs (18 atoms, 10 bands): from 3 s (30 irreducible k-points) to 5 s (324 irreducible k-points) on 4 vCPUs (AMD EPYC), summing to 15 s.", "Together these used 62 vCPU-minutes."]}}